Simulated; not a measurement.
{"material": "I4₁/amd Sn(100) on P6₃mc CdS(11-20)", "family": "metals on semiconductors and insulators", "design": {"substrate": "CdS", "film": "Sn", "fit": 1}, "method": "One abrupt interface between two stoichiometric slabs in vacuum, at 0 K, with the film strained to the substrate. Each crystal was relaxed beforehand in r²SCAN+rVV10 in VASP. The learned potential PET-MAD ranked its faces and endings, and with D3 chose the arrangement, and but for a ferromagnet set the film's thinning and inner displacements and each slab's far face, which DFT holds as they are. r²SCAN+rVV10 in our DFT code (PAW, 480 eV, dipole correction) relaxed up to 6 Å on each side of the interface, and the same atoms of each slab alone, for up to three pairs of endings. The values are those of the pair with the highest work of separation less what its two cuts cost in the potential. Band edges are those of the unstrained bulk crystals in HSE06, plus any spin–orbit shift from r²SCAN in VASP, lined up by the atoms' potentials in each slab's middle, and followed to the interface along any field there.", "check_against_measurements": {"summary": "The barriers were compared with published measurements on 249 pairs, whatever face was measured and with a pair's two barriers related by its measured gap, and were 0.45 eV off for electrons and 0.53 for holes (root mean square), with the largest misses on wide gaps. Their differences between two substrates under one metal beat predicting none, though for electrons only narrowly without the gaps of over 5 eV, but those between two metals on one substrate didn't: they were 0.44 eV off against 0.38, though 70% of those measured at 0.2 eV or more had the right sign. The works were compared with those of 62 pairs, mostly from liquid drops on ceramics or glass and then raised by 28% (the median by which the solid metals' calculated surface energies exceed their liquids' measured surface tensions), and were 0.76 J/m² too high on average, most of all on nitrides, SiC and diamond, and their differences were worse than predicting none (1.04 against 0.54 J/m²). The dipole is unchecked. Where two metals' barriers were calculated to differ by 0.65 eV or more, the measured difference was typically a third of that, so a ranking of metals is the calculation's, and may not hold in real contacts. The 25 electron barriers that were calculated at 0.6 eV or less, with 1.5 eV or more for holes, were 0.5 eV too low on average. About a fifth of the library was added after this comparison: most of its magnets, ordered alloys and semimetals, every crystal of over 24 atoms, and those with Pr, Nd or a noble gas. Eleven electron barriers with those metals, seven of them Cr's, were then 0.77 eV off, or 0.43 without Cr on BN, which was 2.2 eV too low. Three more were stopped unfinished.", "properties": {"electron barrier": {"bar": "missed, with an error in a change of substrate of 0.63 eV, against a bar of 0.40 and 1.31 for predicting no change", "least_change_taken_as_resolved": "0.65 eV"}, "hole barrier": {"bar": "missed, with an error in a change of substrate of 0.80 eV, against a bar of 0.40 and 1.71 for predicting no change", "least_change_taken_as_resolved": "0.8 eV"}}, "failed": {"a barrier's change between two metals on one substrate": "an error of 0.44 eV, against a bar of 0.40 and 0.38 for predicting no change", "work of separation": "an error in a change of 1.04 J/m², against a bar of 0.45 and 0.54 for predicting no change"}}, "known_limit": "Against measurements of liquid metals on crystals with a gap, this method's works of separation did worse than predicting no change. They are those of ideal, clean faces, and can be many times the measured ones, above all on diamond, SiC and nitrides.", "warnings": ["Nothing tests whether the two crystals would react, or whether this interface could be grown. Other faces, endings or oxygen contents can give very different values."], "substrate": {"formula": "CdS", "space_group": "P6_3mc", "lattice_lengths_A": [4.149, 4.149, 6.761], "face": "(11-20)", "cells_in_the_ending": 1, "outer_planes_before_relaxing": "Cd₂S₂, Cd₂S₂ at 2.1 Å", "hse06_gap_eV": 2.19, "spin_orbit_coupling_included": true, "bare_ionisation_energy_eV": 6.67, "bare_electron_affinity_eV": 4.48}, "film": {"formula": "Sn", "space_group": "I4_1/amd", "lattice_lengths_A": [5.836, 5.836, 3.185], "face": "(100)", "cells_in_the_ending": 1, "outer_planes_before_relaxing": "Sn₂, Sn₂ at 2.9 Å", "bare_work_function_eV": 4.17}, "fit": "8 cells of Sn(100) on 3 of CdS(11-20), with [01-1] along [0001], in 145.8 Å² and 172 atoms; the film is strained by +2.7% and −4.6% in the plane and +1.3% along its normal", "values": {"electron_barrier_eV": 0.31, "hole_barrier_eV": 1.89, "work_of_separation_J_per_m2": 0.47, "shortest_distance_across_A": 2.65, "interface_dipole_eV": -0.61}, "standard_errors": {}, "definitions": {"electron_barrier_eV": "The substrate's conduction edge less the Fermi level.", "hole_barrier_eV": "The Fermi level less the substrate's valence edge.", "work_of_separation_J_per_m2": "The energy to part the interface into two relaxed slabs, with the film still strained.", "shortest_distance_across_A": "The shortest distance between an atom of the substrate and one of the film.", "interface_dipole_eV": "How far joining raises the film's levels against the substrate's, from where a common vacuum level puts them."}, "search": ["the learned potential PET-MAD, with D3's dispersion, relaxed 32 placings, and has a work of separation of 0.50 J/m² for this one", "CdS ends, before relaxing and in one cell of its face, in Cd₂S₂, Cd₂S₂ at 2.1 Å", "Sn ends, before relaxing and in one cell of its face, in Sn₂, Sn₂ at 2.9 Å"], "other_endings": [], "bonding": "shortest distance across 2.65 Å (Sn–S, the film's atom first); contacts within 1.17 times their covalent radii and 0.7 Å of both atoms' shortest: Sn–S 3.4 per nm² at 2.65–2.79 Å, Sn–Cd 5.5 per nm² at 2.83–3.25 Å", "structure": {"cell_A": [[6.761, 0.0, 0.0], [0.0, 21.56, 0.0], [0.0, 0.0, 43.2]], "symbols": "Cd Cd S S Cd Cd S S Cd Cd S S Cd Cd S S Cd Cd S S Cd Cd S S Cd Cd S S Cd Cd S S Cd Cd S S Cd Cd S S Cd Cd S S Cd Cd S S Cd Cd S S Cd Cd S S Cd Cd S S Cd Cd S S Cd Cd S S Cd Cd S S Cd Cd S S Cd Cd S S Cd Cd S S Cd Cd S S Cd Cd S S Cd Cd S S Cd Cd S S Cd Cd S S Cd Cd S S Sn Sn Sn Sn Sn Sn Sn Sn Sn Sn Sn Sn Sn Sn Sn Sn Sn Sn Sn Sn Sn Sn Sn Sn Sn Sn Sn Sn Sn Sn Sn Sn Sn Sn Sn Sn Sn Sn Sn Sn Sn Sn Sn Sn Sn Sn Sn Sn Sn Sn Sn Sn Sn Sn Sn Sn Sn Sn Sn Sn Sn Sn Sn Sn", "substrate_atoms": 108, "positions_from_the_learned_potential_A": [[6.43, 4.38, 8.07], [3.05, 2.8, 8.07], [4.12, 4.92, 7.46], [0.74, 2.27, 7.45], [6.75, 1.17, 9.58], [3.37, 6.02, 9.58], [4.19, 1.24, 9.68], [0.81, 5.95, 9.68], [6.74, 4.77, 11.77], [3.36, 2.42, 11.77], [4.19, 4.81, 11.7], [0.81, 2.37, 11.7], [0.0, 1.2, 13.79], [3.38, 5.99, 13.79], [4.22, 1.2, 13.79], [0.84, 5.99, 13.79], [0.0, 4.79, 15.87], [3.38, 2.4, 15.87], [4.22, 4.79, 15.87], [0.84, 2.4, 15.87], [0.0, 1.2, 17.94], [3.38, 5.99, 17.94], [4.22, 1.2, 17.94], [0.84, 5.99, 17.94], [0.01, 4.74, 19.97], [3.4, 2.37, 20.02], [4.23, 4.77, 19.99], [0.86, 2.37, 20.04], [0.09, 1.21, 22.16], [3.34, 6.1, 21.93], [4.3, 1.18, 22.1], [0.82, 6.01, 22.02], [0.02, 4.99, 24.16], [3.57, 2.49, 24.09], [4.17, 4.97, 24.03], [1.0, 2.59, 24.12], [6.43, 11.57, 8.07], [3.05, 9.99, 8.07], [4.12, 12.1, 7.46], [0.74, 9.46, 7.45], [6.75, 8.35, 9.58], [3.37, 13.21, 9.58], [4.19, 8.43, 9.68], [0.81, 13.13, 9.68], [6.74, 11.95, 11.77], [3.36, 9.6, 11.77], [4.19, 12.0, 11.7], [0.81, 9.56, 11.7], [0.0, 8.38, 13.79], [3.38, 13.18, 13.79], [4.22, 8.38, 13.79], [0.84, 13.18, 13.79], [0.0, 11.98, 15.87], [3.38, 9.58, 15.87], [4.22, 11.98, 15.87], [0.84, 9.58, 15.87], [0.0, 8.38, 17.94], [3.38, 13.18, 17.94], [4.22, 8.38, 17.94], [0.84, 13.18, 17.94], [0.02, 12.0, 20.01], [3.41, 9.62, 19.97], [4.24, 12.0, 20.01], [0.87, 9.63, 19.96], [0.04, 8.4, 21.98], [3.36, 13.14, 22.07], [4.28, 8.44, 22.03], [0.83, 13.13, 22.14], [0.2, 11.89, 24.26], [3.64, 9.51, 24.23], [4.36, 11.98, 24.11], [1.04, 9.43, 24.07], [6.43, 18.76, 8.07], [3.05, 17.18, 8.07], [4.12, 19.29, 7.46], [0.74, 16.64, 7.45], [6.75, 15.54, 9.58], [3.37, 20.39, 9.58], [4.19, 15.61, 9.68], [0.81, 20.32, 9.68], [6.74, 19.14, 11.77], [3.36, 16.79, 11.77], [4.19, 19.19, 11.7], [0.81, 16.75, 11.7], [0.0, 15.57, 13.79], [3.38, 20.36, 13.79], [4.22, 15.57, 13.79], [0.84, 20.36, 13.79], [0.0, 19.16, 15.87], [3.38, 16.77, 15.87], [4.22, 19.16, 15.87], [0.84, 16.77, 15.87], [0.0, 15.57, 17.94], [3.38, 20.36, 17.94], [4.22, 15.57, 17.94], [0.84, 20.36, 17.94], [6.76, 19.19, 20.03], [3.34, 16.79, 19.97], [4.21, 19.18, 20.04], [0.8, 16.78, 20.04], [6.65, 15.5, 22.03], [3.38, 20.38, 22.12], [4.11, 15.53, 22.04], [0.85, 20.36, 22.16], [6.76, 19.29, 24.28], [3.14, 16.63, 24.08], [4.19, 18.99, 24.09], [0.57, 16.74, 24.12], [1.43, 8.1, 35.74], [4.55, 7.81, 35.75], [4.84, 8.13, 32.79], [1.15, 7.76, 32.78], [1.44, 8.1, 29.83], [4.49, 7.82, 29.65], [4.64, 8.11, 26.61], [0.91, 7.86, 26.23], [3.12, 10.79, 35.74], [6.24, 10.51, 35.75], [6.53, 10.82, 32.79], [2.84, 10.46, 32.78], [3.21, 11.03, 29.99], [6.2, 10.4, 29.96], [6.34, 10.76, 27.12], [2.59, 10.22, 27.32], [4.81, 13.49, 35.74], [1.17, 13.2, 35.75], [1.46, 13.52, 32.79], [4.53, 13.16, 32.78], [4.84, 13.57, 29.89], [1.07, 13.22, 29.61], [1.16, 13.36, 26.62], [4.07, 12.79, 26.59], [1.43, 18.88, 35.74], [4.55, 18.59, 35.75], [4.84, 18.91, 32.79], [1.15, 18.55, 32.78], [1.53, 18.97, 29.9], [4.6, 18.57, 29.89], [4.15, 19.01, 26.7], [1.22, 18.53, 27.05], [6.5, 16.18, 35.74], [2.86, 15.9, 35.75], [3.15, 16.21, 32.79], [6.22, 15.85, 32.78], [6.63, 16.25, 29.86], [2.97, 15.9, 29.64], [3.66, 15.81, 26.73], [6.61, 15.98, 26.6], [3.12, 0.01, 35.74], [6.24, 21.29, 35.75], [6.53, 0.04, 32.79], [2.84, 21.24, 32.78], [3.15, 0.07, 29.85], [6.23, 21.23, 29.71], [6.47, 21.21, 26.69], [2.7, 0.04, 26.97], [4.81, 2.71, 35.74], [1.17, 2.42, 35.75], [1.46, 2.74, 32.79], [4.53, 2.37, 32.78], [4.83, 2.7, 29.7], [1.12, 2.4, 29.91], [1.32, 2.77, 26.76], [4.8, 2.24, 26.72], [6.5, 5.4, 35.74], [2.86, 5.12, 35.75], [3.15, 5.43, 32.79], [6.22, 5.07, 32.78], [6.57, 5.5, 29.8], [2.88, 5.07, 29.83], [3.13, 5.39, 26.44], [6.08, 5.09, 26.98]], "relaxed_positions_A": [[6.43, 4.38, 8.07], [3.05, 2.8, 8.07], [4.12, 4.92, 7.46], [0.74, 2.27, 7.45], [6.75, 1.17, 9.58], [3.37, 6.02, 9.58], [4.19, 1.24, 9.68], [0.81, 5.95, 9.68], [6.74, 4.77, 11.77], [3.36, 2.42, 11.77], [4.19, 4.81, 11.7], [0.81, 2.37, 11.7], [0.0, 1.2, 13.79], [3.38, 5.99, 13.79], [4.22, 1.2, 13.79], [0.84, 5.99, 13.79], [0.0, 4.79, 15.87], [3.38, 2.4, 15.87], [4.22, 4.79, 15.87], [0.84, 2.4, 15.87], [0.0, 1.2, 17.94], [3.38, 5.99, 17.94], [4.22, 1.2, 17.94], [0.84, 5.99, 17.94], [0.01, 4.75, 19.99], [3.4, 2.38, 20.03], [4.24, 4.77, 19.99], [0.86, 2.37, 20.03], [0.11, 1.25, 22.2], [3.36, 6.12, 21.94], [4.32, 1.19, 22.09], [0.84, 6.02, 22.03], [0.03, 4.9, 24.13], [3.55, 2.58, 24.04], [4.2, 5.04, 24.03], [1.01, 2.53, 24.19], [6.43, 11.57, 8.07], [3.05, 9.99, 8.07], [4.12, 12.1, 7.46], [0.74, 9.46, 7.45], [6.75, 8.35, 9.58], [3.37, 13.21, 9.58], [4.19, 8.43, 9.68], [0.81, 13.13, 9.68], [6.74, 11.95, 11.77], [3.36, 9.6, 11.77], [4.19, 12.0, 11.7], [0.81, 9.56, 11.7], [0.0, 8.38, 13.79], [3.38, 13.18, 13.79], [4.22, 8.38, 13.79], [0.84, 13.18, 13.79], [0.0, 11.98, 15.87], [3.38, 9.58, 15.87], [4.22, 11.98, 15.87], [0.84, 9.58, 15.87], [0.0, 8.38, 17.94], [3.38, 13.18, 17.94], [4.22, 8.38, 17.94], [0.84, 13.18, 17.94], [0.01, 11.99, 20.01], [3.4, 9.64, 19.97], [4.24, 12.01, 20.01], [0.88, 9.62, 19.96], [0.06, 8.42, 22.02], [3.36, 13.14, 22.1], [4.3, 8.46, 22.02], [0.84, 13.14, 22.1], [0.18, 11.91, 24.21], [3.6, 9.54, 24.2], [4.34, 12.01, 24.16], [1.02, 9.45, 24.12], [6.43, 18.76, 8.07], [3.05, 17.18, 8.07], [4.12, 19.29, 7.46], [0.74, 16.64, 7.45], [6.75, 15.54, 9.58], [3.37, 20.39, 9.58], [4.19, 15.61, 9.68], [0.81, 20.32, 9.68], [6.74, 19.14, 11.77], [3.36, 16.79, 11.77], [4.19, 19.19, 11.7], [0.81, 16.75, 11.7], [0.0, 15.57, 13.79], [3.38, 20.36, 13.79], [4.22, 15.57, 13.79], [0.84, 20.36, 13.79], [0.0, 19.16, 15.87], [3.38, 16.77, 15.87], [4.22, 19.16, 15.87], [0.84, 16.77, 15.87], [0.0, 15.57, 17.94], [3.38, 20.36, 17.94], [4.22, 15.57, 17.94], [0.84, 20.36, 17.94], [6.75, 19.2, 20.05], [3.34, 16.8, 19.98], [4.21, 19.19, 20.04], [0.8, 16.79, 20.02], [6.67, 15.52, 22.04], [3.39, 20.4, 22.14], [4.13, 15.53, 22.03], [0.85, 20.38, 22.15], [6.76, 19.18, 24.22], [3.14, 16.64, 24.06], [4.2, 19.0, 24.09], [0.59, 16.69, 24.14], [1.43, 8.09, 35.78], [4.55, 7.81, 35.78], [4.84, 8.12, 32.83], [1.15, 7.76, 32.82], [1.43, 8.11, 29.77], [4.47, 7.74, 29.57], [4.74, 8.28, 26.6], [0.92, 7.7, 26.28], [3.12, 10.78, 35.78], [6.24, 10.5, 35.78], [6.53, 10.82, 32.83], [2.84, 10.45, 32.82], [3.16, 11.05, 29.99], [6.12, 10.32, 30.0], [6.27, 10.85, 27.21], [2.45, 10.15, 27.37], [4.81, 13.48, 35.78], [1.17, 13.2, 35.78], [1.46, 13.51, 32.83], [4.53, 13.15, 32.82], [4.84, 13.54, 29.89], [1.05, 13.23, 29.59], [1.1, 13.38, 26.58], [3.98, 12.8, 26.68], [1.43, 18.87, 35.78], [4.55, 18.59, 35.78], [4.84, 18.9, 32.83], [1.15, 18.54, 32.82], [1.5, 18.89, 29.9], [4.58, 18.55, 29.89], [4.19, 19.09, 26.74], [1.27, 18.56, 27.03], [6.5, 16.17, 35.78], [2.86, 15.89, 35.78], [3.15, 16.21, 32.83], [6.22, 15.84, 32.82], [6.61, 16.25, 29.85], [2.99, 15.85, 29.62], [3.73, 15.85, 26.72], [6.63, 16.01, 26.75], [3.12, 0.0, 35.78], [6.24, 21.28, 35.78], [6.53, 0.04, 32.83], [2.84, 21.23, 32.82], [3.13, 0.02, 29.87], [6.24, 21.16, 29.7], [6.45, 21.23, 26.72], [2.64, 0.08, 27.01], [4.81, 2.7, 35.78], [1.17, 2.42, 35.78], [1.46, 2.73, 32.83], [4.53, 2.37, 32.82], [4.83, 2.65, 29.68], [1.1, 2.34, 29.91], [1.61, 2.98, 26.98], [4.83, 2.19, 26.67], [6.5, 5.39, 35.78], [2.86, 5.11, 35.78], [3.15, 5.43, 32.83], [6.22, 5.06, 32.82], [6.6, 5.51, 29.8], [2.91, 5.0, 29.79], [3.27, 5.55, 26.52], [6.13, 4.95, 26.99]], "largest_force_eV_per_A": 0.075}, "run_times": ["structure search with the learned potential PET-MAD and D3 (172 atoms): 252 s on 16 vCPUs (AMD EPYC).", "r²SCAN+rVV10 potentials and edges of a bulk crystal in our DFT code (4 atoms): 5 s on 16 vCPUs (Intel Xeon).", "HSE06 band edges of a bulk crystal in our DFT code (4 atoms): 23 s on 16 vCPUs (Intel Xeon).", "r²SCAN+rVV10 relaxation of a slab in our DFT code (172 atoms): 680 s on 60 vCPUs (AMD EPYC).", "r²SCAN+rVV10 single point of a slab in our DFT code (172 atoms): 290 s on 60 vCPUs (AMD EPYC).", "r²SCAN+rVV10 relaxation of a slab in our DFT code, 2 runs (64 to 108 atoms): 115 to 128 s each on 16 vCPUs (AMD EPYC).", "r²SCAN+rVV10 single point of a slab in our DFT code, 2 runs (64 to 108 atoms): 96 to 188 s each on 16 vCPUs (AMD EPYC, Intel Xeon)."]}